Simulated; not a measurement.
{"material": "amorphous Al₄₁Si₃₃Mg₂₆ oxide", "family": "silicate, aluminate and oxynitride glasses", "design": {"Al": 41, "Mg": 26, "Sr": 0, "La": 0, "Y": 0, "Sc": 0, "Ta": 0, "Ti": 0, "nitrogen": 0}, "nominal_atomic_percent": {"Al": 16.17, "Si": 13.02, "Mg": 10.26, "O": 60.55}, "method": "One small cell of this glass, which a learned potential quenched from the melt. r²SCAN in the DFT code relaxed the atoms without spin, in a cell whose volume the potential had set, and HSE06 was run on the result. A gap lies between a cell's highest filled and lowest empty levels at Γ, so tail and defect states count. The formation energy is from the elements' crystals and O₂ and N₂ molecules, with no correction. The quench is many orders of magnitude faster than any real melt's, and the glass has no hydrogen or pores, so a deposited film may be denser or lighter. This composition may crystallise or unmix when it is really melted.", "check_against_measurements": "None of these values has been checked against measurements.", "atoms_in_the_cell": {"Al": 12, "Mg": 8, "O": 46, "Si": 10}, "shows_crystalline_order": false, "formation_energy_ev_per_atom": -3.008, "r2scan_gap_ev": 4.286, "hse06_gap_ev": 5.395, "relaxation": {"converged": true, "steps": 7, "energy_change_ev": -0.055, "largest_force_left_ev_per_angstrom": 0.016}, "structure_from_the_learned_potential": {"cubic_cell_side_angstrom": 9.865, "positions_angstrom": {"Al": [[4.745, 4.413, 1.002], [9.57, 4.87, 1.611], [5.506, 1.273, 4.14], [6.721, 0.362, 6.956], [7.0, 5.929, 3.228], [9.65, 7.457, 3.131], [5.424, 7.404, 1.757], [6.642, 3.763, 5.633], [0.86, 1.27, 3.637], [2.953, 8.912, 3.181], [8.441, 5.416, 8.66], [1.796, 2.941, 8.308]], "Mg": [[7.603, 9.095, 3.913], [4.552, 1.53, 1.554], [4.321, 9.444, 8.598], [2.35, 6.723, 1.302], [4.017, 4.028, 6.058], [0.361, 7.655, 8.769], [2.632, 6.402, 5.341], [0.341, 3.884, 5.292]], "O": [[3.074, 4.754, 4.397], [5.809, 5.561, 1.856], [6.541, 7.646, 3.092], [1.651, 4.634, 8.592], [1.436, 7.756, 2.799], [8.3, 1.009, 0.861], [0.951, 8.161, 6.627], [1.369, 2.967, 3.783], [1.742, 0.577, 2.258], [8.341, 3.28, 5.793], [0.61, 2.7, 6.988], [0.642, 9.399, 0.181], [9.066, 6.568, 7.388], [3.481, 2.86, 7.696], [9.456, 5.834, 0.165], [3.679, 3.441, 2.136], [5.502, 1.184, 7.98], [3.803, 5.473, 0.011], [2.173, 7.158, 9.169], [6.51, 0.257, 5.198], [8.218, 1.16, 7.377], [5.819, 3.778, 7.255], [1.383, 0.393, 5.017], [1.443, 2.013, 9.738], [8.315, 8.485, 9.423], [5.296, 2.766, 5.004], [8.604, 3.429, 1.892], [6.349, 8.651, 7.659], [6.678, 5.193, 4.717], [8.807, 8.709, 2.199], [3.8, 7.735, 2.152], [6.484, 1.712, 2.623], [8.967, 7.836, 4.785], [8.976, 1.269, 3.404], [1.482, 4.938, 2.105], [2.981, 9.684, 7.236], [5.73, 8.279, 0.247], [0.692, 5.823, 5.335], [8.779, 5.934, 2.823], [3.418, 5.775, 7.06], [3.412, 0.357, 0.324], [8.455, 3.709, 8.376], [6.922, 6.253, 8.881], [4.199, 0.454, 3.279], [2.966, 8.281, 4.913], [5.171, 2.997, 9.86]], "Si": [[8.074, 1.953, 2.209], [2.803, 5.76, 8.581], [6.823, 7.838, 8.973], [2.455, 4.018, 3.086], [8.942, 9.412, 0.762], [5.043, 2.721, 8.235], [2.128, 9.222, 6.002], [8.833, 2.63, 7.258], [9.743, 7.055, 6.006], [1.846, 0.647, 0.595]]}}, "structure_relaxed_by_dft": {"cubic_cell_side_angstrom": 9.865, "positions_angstrom": {"Al": [[4.739, 4.411, 0.995], [9.561, 4.861, 1.626], [5.49, 1.262, 4.153], [6.726, 0.365, 6.961], [6.986, 5.935, 3.249], [9.663, 7.44, 3.135], [5.434, 7.383, 1.749], [6.635, 3.761, 5.632], [0.835, 1.276, 3.637], [2.968, 8.88, 3.176], [8.473, 5.416, 8.671], [1.791, 2.951, 8.309]], "Mg": [[7.616, 9.097, 3.93], [4.522, 1.53, 1.557], [4.307, 9.454, 8.581], [2.345, 6.711, 1.279], [4.022, 4.023, 6.062], [0.387, 7.701, 8.729], [2.68, 6.408, 5.332], [0.343, 3.923, 5.304]], "O": [[3.089, 4.752, 4.387], [5.814, 5.552, 1.856], [6.536, 7.652, 3.091], [1.629, 4.641, 8.582], [1.443, 7.756, 2.789], [8.311, 0.999, 0.864], [0.95, 8.185, 6.647], [1.356, 2.972, 3.79], [1.717, 0.61, 2.25], [8.341, 3.286, 5.794], [0.616, 2.698, 6.974], [0.651, 9.391, 0.17], [9.096, 6.563, 7.386], [3.482, 2.877, 7.719], [9.465, 5.838, 0.189], [3.67, 3.433, 2.136], [5.492, 1.184, 7.974], [3.788, 5.462, 0.009], [2.178, 7.152, 9.145], [6.521, 0.27, 5.199], [8.225, 1.16, 7.381], [5.815, 3.773, 7.256], [1.356, 0.416, 5.026], [1.427, 2.023, 9.738], [8.32, 8.477, 9.42], [5.294, 2.767, 4.993], [8.594, 3.414, 1.899], [6.359, 8.645, 7.651], [6.644, 5.202, 4.735], [8.821, 8.692, 2.199], [3.808, 7.706, 2.146], [6.474, 1.695, 2.619], [8.982, 7.841, 4.785], [8.946, 1.252, 3.422], [1.478, 4.938, 2.115], [2.972, 9.717, 7.225], [5.72, 8.251, 0.227], [0.723, 5.859, 5.328], [8.774, 5.921, 2.847], [3.42, 5.77, 7.056], [3.397, 0.349, 0.324], [8.483, 3.707, 8.383], [6.947, 6.248, 8.877], [4.193, 0.44, 3.273], [2.957, 8.302, 4.92], [5.171, 2.983, 0.005]], "Si": [[8.064, 1.931, 2.211], [2.797, 5.749, 8.57], [6.826, 7.83, 8.967], [2.449, 4.015, 3.089], [8.95, 9.395, 0.759], [5.043, 2.723, 8.241], [2.117, 9.241, 6.0], [8.843, 2.63, 7.249], [9.763, 7.073, 6.008], [1.833, 0.659, 0.599]]}}, "run_times": ["a learned potential's quench at 7 K/ps in LAMMPS, 4 melts to a run, 4 runs (398 to 403 atoms): 3,753 to 3,790 s each on 4 vCPUs (AMD EPYC).", "a learned potential's quench of 6 small cells in LAMMPS (76 atoms): 193 s on 4 vCPUs (AMD EPYC).", "r²SCAN relaxation, 6 runs (76 to 81 atoms): 13 to 45 s each on 16 vCPUs (AMD EPYC, Intel Xeon).", "r²SCAN single point, 6 runs (76 to 81 atoms): 7 to 9 s each on 16 vCPUs (AMD EPYC, Intel Xeon).", "HSE06 single point, 6 runs (76 to 81 atoms): 14 to 34 s each on 16 vCPUs (AMD EPYC, Intel Xeon)."]}